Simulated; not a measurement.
{"series": "On NiCl₂(10-14), one Ni atom takes one PMe₃ after another", "what_changes": "their number", "about": "These values are gathered from the members' own records, and the series may have further members that aren't given here. A pair of members is compared in the methods that have both. The methods disagree on it if two put it in opposite orders, each by more than any stated margin, and it's otherwise too close to tell if one is within that margin. Signs are counted likewise. A percentage is null where the mean size is within the margin. Agreement between methods doesn't show that they're right.", "quantities": [{"quantity": "the energy to take up the last ligand, in eV", "methods_and_checks": ["A model of a step in thermal atomic layer etching. Materials and reagents are varied systematically, so this pair needn't be a known or workable etch. Each value is the energy of its equation's right side less the left, so a large positive one is a very unfavourable step. What isn't in square brackets is a gas. Each gas is the one written molecule, though some would condense or form dimers, as those of Al and Ga do strongly. Plane-wave PAW DFT, with no zero-point terms. Learned potentials proposed the structures, r²SCAN+rVV10 converged them, and any other method is a single point on those. RPBE has no dispersion term, so can put a state that dispersion binds, as it does a large adsorbed molecule, far too high. This sort of step hasn't been checked against measurements on surfaces. With two or more ligands on the atom, one search alone can miss a far lower form. "], "members": [{"member": "1", "note": "[surface] + PMe₃ → [Ni with 1 PMe₃]. PMe₃ is trimethylphosphine. rev-vdW-DF2 is less sure here. Its own record lists a doubt.", "r²SCAN+rVV10": -1.64, "HSE06-D3(BJ)": -1.58, "rev-vdW-DF2": -1.59, "RPBE": -0.79, "ωB97M-V": -1.53}, {"member": "2", "note": "[Ni with 1 PMe₃] + PMe₃ → [Ni with 2 PMe₃]. In r²SCAN+rVV10 another spin of the surface lies within 0.3 eV, which the other methods didn't calculate and may prefer. With 2 PMe₃, the Ni atom has moved 2.4 Å from its site, and is already partly removed. The Ni ion's spin changes, on which methods differ much. PMe₃ is trimethylphosphine. HSE06-D3(BJ), RPBE and rev-vdW-DF2 are less sure here.", "r²SCAN+rVV10": -0.36, "HSE06-D3(BJ)": -0.09, "rev-vdW-DF2": -0.92, "RPBE": 0.19}], "agreement": {"margin": 0.03, "all methods but RPBE": {"on_each_member's_sign": {"agree": 2, "disagree": 0}, "on_each_pair's_order": {"agree": 1, "disagree": 0}}, "all methods": {"on_each_member's_sign": {"agree": 1, "disagree": 1}, "on_each_pair's_order": {"agree": 1, "disagree": 0}}, "HSE06-D3(BJ) against r²SCAN+rVV10": {"on_each_member's_sign": {"agree": 2, "disagree": 0}, "on_each_pair's_order": {"agree": 1, "disagree": 0}, "mean_difference": 0.165, "mean_absolute_difference_as_percent_of_the_mean_size": 16.5, "mean_absolute_difference_in_changes_between_members_as_percent_of_their_mean_size": 16.4}, "rev-vdW-DF2 against r²SCAN+rVV10": {"on_each_member's_sign": {"agree": 2, "disagree": 0}, "on_each_pair's_order": {"agree": 1, "disagree": 0}, "mean_difference": -0.255, "mean_absolute_difference_as_percent_of_the_mean_size": 30.5, "mean_absolute_difference_in_changes_between_members_as_percent_of_their_mean_size": 47.7}, "RPBE against r²SCAN+rVV10": {"on_each_member's_sign": {"agree": 1, "disagree": 1}, "on_each_pair's_order": {"agree": 1, "disagree": 0}, "mean_difference": 0.7, "mean_absolute_difference_as_percent_of_the_mean_size": 70.0, "mean_absolute_difference_in_changes_between_members_as_percent_of_their_mean_size": 23.4}}}, {"quantity": "the energy for the atom to leave with its ligands, in eV", "methods_and_checks": ["A model of a step in thermal atomic layer etching. Materials and reagents are varied systematically, so this pair needn't be a known or workable etch. Each value is the energy of its equation's right side less the left, so a large positive one is a very unfavourable step. What isn't in square brackets is a gas. Each gas is the one written molecule, though some would condense or form dimers, as those of Al and Ga do strongly. Plane-wave PAW DFT, with no zero-point terms. Learned potentials proposed the structures, r²SCAN+rVV10 converged them, and any other method is a single point on those. RPBE has no dispersion term, so can put a state that dispersion binds, as it does a large adsorbed molecule, far too high. This sort of step hasn't been checked against measurements on surfaces. With two or more ligands on the atom, one search alone can miss a far lower form. "], "members": [{"member": "1", "note": "[Ni with 1 PMe₃] → [vacancy] + NiCl₂(PMe₃). In r²SCAN+rVV10 another spin of NiCl₂(PMe₃) lies within 0.3 eV, which the other methods didn't calculate and may prefer. The Ni ion's spin changes, on which methods differ much. rev-vdW-DF2 is less sure here. Its own record lists a doubt.", "r²SCAN+rVV10": 3.34, "HSE06-D3(BJ)": 3.48, "rev-vdW-DF2": 2.4, "RPBE": 0.8, "ωB97M-V": 3.67}, {"member": "2", "note": "[Ni with 2 PMe₃] → [vacancy] + NiCl₂(PMe₃)₂. In r²SCAN+rVV10 another spin of the surface lies within 0.3 eV, which the other methods didn't calculate and may prefer. With 2 PMe₃, the Ni atom has moved 2.4 Å from its site, and is already partly removed. In r²SCAN+rVV10 another spin of NiCl₂(PMe₃)₂ lies within 0.3 eV, which the other methods didn't calculate and may prefer. HSE06-D3(BJ), RPBE and rev-vdW-DF2 are less sure here.", "r²SCAN+rVV10": 2.05, "HSE06-D3(BJ)": 1.95, "rev-vdW-DF2": 1.79, "RPBE": -0.43}], "agreement": {"margin": 0.03, "all methods but RPBE": {"on_each_member's_sign": {"agree": 2, "disagree": 0}, "on_each_pair's_order": {"agree": 1, "disagree": 0}}, "all methods": {"on_each_member's_sign": {"agree": 1, "disagree": 1}, "on_each_pair's_order": {"agree": 1, "disagree": 0}}, "HSE06-D3(BJ) against r²SCAN+rVV10": {"on_each_member's_sign": {"agree": 2, "disagree": 0}, "on_each_pair's_order": {"agree": 1, "disagree": 0}, "mean_difference": 0.02, "mean_absolute_difference_as_percent_of_the_mean_size": 4.5, "mean_absolute_difference_in_changes_between_members_as_percent_of_their_mean_size": 18.6}, "rev-vdW-DF2 against r²SCAN+rVV10": {"on_each_member's_sign": {"agree": 2, "disagree": 0}, "on_each_pair's_order": {"agree": 1, "disagree": 0}, "mean_difference": -0.6, "mean_absolute_difference_as_percent_of_the_mean_size": 22.3, "mean_absolute_difference_in_changes_between_members_as_percent_of_their_mean_size": 52.7}, "RPBE against r²SCAN+rVV10": {"on_each_member's_sign": {"agree": 1, "disagree": 1}, "on_each_pair's_order": {"agree": 1, "disagree": 0}, "mean_difference": -2.51, "mean_absolute_difference_as_percent_of_the_mean_size": 93.1, "mean_absolute_difference_in_changes_between_members_as_percent_of_their_mean_size": 4.7}}}, {"quantity": "the energy of the whole removal from this site, in eV", "methods_and_checks": ["A model of a step in thermal atomic layer etching. Materials and reagents are varied systematically, so this pair needn't be a known or workable etch. Each value is the energy of its equation's right side less the left, so a large positive one is a very unfavourable step. What isn't in square brackets is a gas. Each gas is the one written molecule, though some would condense or form dimers, as those of Al and Ga do strongly. Plane-wave PAW DFT, with no zero-point terms. Learned potentials proposed the structures, r²SCAN+rVV10 converged them, and any other method is a single point on those. RPBE has no dispersion term, so can put a state that dispersion binds, as it does a large adsorbed molecule, far too high. This sort of step hasn't been checked against measurements on surfaces. With two or more ligands on the atom, one search alone can miss a far lower form. "], "members": [{"member": "1", "note": "[surface] + PMe₃ → [vacancy] + NiCl₂(PMe₃). In r²SCAN+rVV10 another spin of NiCl₂(PMe₃) lies within 0.3 eV, which the other methods didn't calculate and may prefer. The Ni ion's spin changes, on which methods differ much. rev-vdW-DF2 is less sure here. Its own record lists a doubt.", "r²SCAN+rVV10": 1.7, "HSE06-D3(BJ)": 1.89, "rev-vdW-DF2": 0.81, "RPBE": 0.01, "ωB97M-V": 2.14}, {"member": "2", "note": "[surface] + 2 PMe₃ → [vacancy] + NiCl₂(PMe₃)₂. In r²SCAN+rVV10 another spin of NiCl₂(PMe₃)₂ lies within 0.3 eV, which the other methods didn't calculate and may prefer. The Ni ion's spin changes, on which methods differ much. RPBE and rev-vdW-DF2 are less sure here.", "r²SCAN+rVV10": 0.04, "HSE06-D3(BJ)": 0.28, "rev-vdW-DF2": -0.72, "RPBE": -1.03, "ωB97M-V": 0.56}], "agreement": {"margin": 0.03, "all methods but RPBE": {"on_each_member's_sign": {"agree": 1, "disagree": 1}, "on_each_pair's_order": {"agree": 1, "disagree": 0}}, "all methods": {"on_each_member's_sign": {"agree": 0, "disagree": 1, "too_close_to_tell": 1}, "on_each_pair's_order": {"agree": 1, "disagree": 0}}, "HSE06-D3(BJ) against r²SCAN+rVV10": {"on_each_member's_sign": {"agree": 2, "disagree": 0}, "on_each_pair's_order": {"agree": 1, "disagree": 0}, "mean_difference": 0.215, "mean_absolute_difference_as_percent_of_the_mean_size": 24.7, "mean_absolute_difference_in_changes_between_members_as_percent_of_their_mean_size": 3.0}, "rev-vdW-DF2 against r²SCAN+rVV10": {"on_each_member's_sign": {"agree": 1, "disagree": 1}, "on_each_pair's_order": {"agree": 1, "disagree": 0}, "mean_difference": -0.825, "mean_absolute_difference_as_percent_of_the_mean_size": 94.8, "mean_absolute_difference_in_changes_between_members_as_percent_of_their_mean_size": 7.8}, "ωB97M-V against r²SCAN+rVV10": {"on_each_member's_sign": {"agree": 2, "disagree": 0}, "on_each_pair's_order": {"agree": 1, "disagree": 0}, "mean_difference": 0.48, "mean_absolute_difference_as_percent_of_the_mean_size": 55.2, "mean_absolute_difference_in_changes_between_members_as_percent_of_their_mean_size": 4.8}, "RPBE against r²SCAN+rVV10": {"on_each_member's_sign": {"agree": 0, "disagree": 1, "too_close_to_tell": 1}, "on_each_pair's_order": {"agree": 1, "disagree": 0}, "mean_difference": -1.38, "mean_absolute_difference_as_percent_of_the_mean_size": 158.6, "mean_absolute_difference_in_changes_between_members_as_percent_of_their_mean_size": 37.3}}}, {"quantity": "the energy of the whole removal from the bulk crystal, in eV", "methods_and_checks": ["A model of a step in thermal atomic layer etching. Materials and reagents are varied systematically, so this pair needn't be a known or workable etch. Each value is the energy of its equation's right side less the left, so a large positive one is a very unfavourable step. What isn't in square brackets is a gas. Each gas is the one written molecule, though some would condense or form dimers, as those of Al and Ga do strongly. Plane-wave PAW DFT, with no zero-point terms. Learned potentials proposed the structures, r²SCAN+rVV10 converged them, and any other method is a single point on those. RPBE has no dispersion term, so can put a state that dispersion binds, as it does a large adsorbed molecule, far too high. This sort of step hasn't been checked against measurements on surfaces. With two or more ligands on the atom, one search alone can miss a far lower form. "], "members": [{"member": "1", "note": "[Ni's share of the crystal] + PMe₃ → NiCl₂(PMe₃). In r²SCAN+rVV10 another spin of NiCl₂(PMe₃) lies within 0.3 eV, which the other methods didn't calculate and may prefer. The Ni ion's spin changes, on which methods differ much. Its own record lists a doubt.", "r²SCAN+rVV10": 0.89, "HSE06-D3(BJ)": 1.15, "rev-vdW-DF2": 0.09, "RPBE": -0.49, "ωB97M-V": 1.3}, {"member": "2", "note": "[Ni's share of the crystal] + 2 PMe₃ → NiCl₂(PMe₃)₂. In r²SCAN+rVV10 another spin of NiCl₂(PMe₃)₂ lies within 0.3 eV, which the other methods didn't calculate and may prefer. The Ni ion's spin changes, on which methods differ much.", "r²SCAN+rVV10": -0.77, "HSE06-D3(BJ)": -0.46, "rev-vdW-DF2": -1.44, "RPBE": -1.53, "ωB97M-V": -0.29}], "agreement": {"margin": 0.03, "all methods but RPBE": {"on_each_member's_sign": {"agree": 2, "disagree": 0}, "on_each_pair's_order": {"agree": 1, "disagree": 0}}, "all methods": {"on_each_member's_sign": {"agree": 1, "disagree": 1}, "on_each_pair's_order": {"agree": 1, "disagree": 0}}, "HSE06-D3(BJ) against r²SCAN+rVV10": {"on_each_member's_sign": {"agree": 2, "disagree": 0}, "on_each_pair's_order": {"agree": 1, "disagree": 0}, "mean_difference": 0.285, "mean_absolute_difference_as_percent_of_the_mean_size": 34.3, "mean_absolute_difference_in_changes_between_members_as_percent_of_their_mean_size": 3.0}, "rev-vdW-DF2 against r²SCAN+rVV10": {"on_each_member's_sign": {"agree": 2, "disagree": 0}, "on_each_pair's_order": {"agree": 1, "disagree": 0}, "mean_difference": -0.735, "mean_absolute_difference_as_percent_of_the_mean_size": 88.6, "mean_absolute_difference_in_changes_between_members_as_percent_of_their_mean_size": 7.8}, "ωB97M-V against r²SCAN+rVV10": {"on_each_member's_sign": {"agree": 2, "disagree": 0}, "on_each_pair's_order": {"agree": 1, "disagree": 0}, "mean_difference": 0.445, "mean_absolute_difference_as_percent_of_the_mean_size": 53.6, "mean_absolute_difference_in_changes_between_members_as_percent_of_their_mean_size": 4.2}, "RPBE against r²SCAN+rVV10": {"on_each_member's_sign": {"agree": 1, "disagree": 1}, "on_each_pair's_order": {"agree": 1, "disagree": 0}, "mean_difference": -1.07, "mean_absolute_difference_as_percent_of_the_mean_size": 128.9, "mean_absolute_difference_in_changes_between_members_as_percent_of_their_mean_size": 37.3}}}]}